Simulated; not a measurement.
{"series": "added Cl, on TiN(111), with a full layer of O in the places of the next N", "what_changes": "the coverage", "about": "These values are gathered from the members' own records, and the series may have further members that aren't given here. A pair of members is compared in the methods that have both. The methods disagree on it if two put it in opposite orders, each by more than any stated margin, and it's otherwise too close to tell if one is within that margin. Signs are counted likewise. A percentage is null where the mean size is within the margin. Agreement between methods doesn't show that they're right.", "quantities": [{"quantity": "the mean energy of 1/2 Cl₂(g) → Cl(surface), in eV", "methods_and_checks": ["r²SCAN+rVV10, on the lowest structures that a search on learned potentials and DFT's relaxations found. A mean or a change counts from the starting surface. RPBE and rev-vdW-DF2 are single points on the r²SCAN+rVV10 structures and lattice, and of those only rev-vdW-DF2 has dispersion. The cell keeps the untreated lattice, so a modified layer can be strained. Energies have no zero-point, thermal or spin–orbit terms, and none is a barrier. These values haven't been checked against measurements."], "members": [{"member": "3.2 per nm², or 1/4 for each (1×1) cell of the unreconstructed face", "note": "Back bonds broken in the cell: 9. Added atoms that lie beneath a neighbour: 0. Atoms other than H, N, O, S and halogens that lie over 1.2 Å from the starting places that they best match: 3 Ti (up to 1.6 Å; 3 lifted by over 1.5 Å, and at most 1.6).", "r²SCAN+rVV10": -2.17, "RPBE": -2.07, "rev-vdW-DF2": -1.92}, {"member": "6.5 per nm², or 1/2 for each (1×1) cell of the unreconstructed face", "note": "Back bonds broken in the cell: 12. Added atoms that lie beneath a neighbour: 0. Atoms other than H, N, O, S and halogens that lie over 1.2 Å from the starting places that they best match: 4 Ti (up to 2.3 Å; 4 lifted by over 1.5 Å, and at most 2.3).", "r²SCAN+rVV10": -1.71, "RPBE": -1.39, "rev-vdW-DF2": -1.47}, {"member": "9.7 per nm², or 3/4 for each (1×1) cell of the unreconstructed face", "note": "Back bonds broken in the cell: 24. Added atoms that lie beneath a neighbour: 6. Atoms other than H, N, O, S and halogens that lie over 1.2 Å from the starting places that they best match: 6 Ti (up to 3.8 Å; 6 lifted by over 1.5 Å, and at most 2.8).", "r²SCAN+rVV10": -1.57, "RPBE": -1.13, "rev-vdW-DF2": -1.32}, {"member": "12.9 per nm², or 1 for each (1×1) cell of the unreconstructed face", "note": "Back bonds broken in the cell: 21. Added atoms that lie beneath a neighbour: 3. Atoms other than H, N, O, S and halogens that lie over 1.2 Å from the starting places that they best match: 5 Ti (up to 7.1 Å; 5 lifted by over 1.5 Å, and at most 5.4). New bonds among the surface's own atoms: 1 Ti–O.", "r²SCAN+rVV10": -1.39, "RPBE": -1.09, "rev-vdW-DF2": -1.18}, {"member": "19.4 per nm², or 3/2 for each (1×1) cell of the unreconstructed face", "note": "Back bonds broken in the cell: 45. Added atoms that lie beneath a neighbour: 3. Atoms other than H, N, O, S and halogens that lie over 1.2 Å from the starting places that they best match: 12 Ti (up to 5.8 Å; 9 lifted by over 1.5 Å, and at most 5.7). With so many moved, another matching of the atoms could give far fewer broken and new bonds. New bonds among the surface's own atoms: 6 Ti–O.", "r²SCAN+rVV10": -1.3, "RPBE": -0.88, "rev-vdW-DF2": -1.06}], "agreement": {"margin": 0.03, "all methods": {"on_each_member's_sign": {"agree": 5, "disagree": 0}, "on_each_pair's_order": {"agree": 10, "disagree": 0}}, "RPBE against r²SCAN+rVV10": {"on_each_member's_sign": {"agree": 5, "disagree": 0}, "on_each_pair's_order": {"agree": 10, "disagree": 0}, "mean_difference": 0.316, "mean_absolute_difference_as_percent_of_the_mean_size": 19.4, "mean_absolute_difference_in_changes_between_members_as_percent_of_their_mean_size": 38.8}, "rev-vdW-DF2 against r²SCAN+rVV10": {"on_each_member's_sign": {"agree": 5, "disagree": 0}, "on_each_pair's_order": {"agree": 10, "disagree": 0}, "mean_difference": 0.238, "mean_absolute_difference_as_percent_of_the_mean_size": 14.6, "mean_absolute_difference_in_changes_between_members_as_percent_of_their_mean_size": 4.4}}}, {"quantity": "the change of the work function, in eV", "methods_and_checks": ["r²SCAN+rVV10, on the lowest structures that a search on learned potentials and DFT's relaxations found. A mean or a change counts from the starting surface. RPBE and rev-vdW-DF2 are single points on the r²SCAN+rVV10 structures and lattice, and of those only rev-vdW-DF2 has dispersion. The cell keeps the untreated lattice, so a modified layer can be strained. Energies have no zero-point, thermal or spin–orbit terms, and none is a barrier. These values haven't been checked against measurements. A rebuilt layer's shift of levels depends on the structure that its search ended in, which all the methods share. In 76 such layers a second search moved it by a mean 22% (0.24 eV) in r²SCAN+rVV10, and by up to 2 eV, with a change of sign. It moved 78 plain overlayers' shifts by a mean 4%, and seven of those by 0.05 to 0.5 eV."], "members": [{"member": "3.2 per nm², or 1/4 for each (1×1) cell of the unreconstructed face", "r²SCAN+rVV10": 0.19, "RPBE": 0.3, "rev-vdW-DF2": 0.14}, {"member": "6.5 per nm², or 1/2 for each (1×1) cell of the unreconstructed face", "r²SCAN+rVV10": 0.68, "RPBE": 0.75, "rev-vdW-DF2": 0.58}, {"member": "9.7 per nm², or 3/4 for each (1×1) cell of the unreconstructed face", "r²SCAN+rVV10": 0.26, "RPBE": 0.34, "rev-vdW-DF2": 0.24}, {"member": "12.9 per nm², or 1 for each (1×1) cell of the unreconstructed face", "r²SCAN+rVV10": 1.32, "RPBE": 1.33, "rev-vdW-DF2": 1.15}, {"member": "19.4 per nm², or 3/2 for each (1×1) cell of the unreconstructed face", "r²SCAN+rVV10": 0.81, "RPBE": 0.83, "rev-vdW-DF2": 0.66}], "agreement": {"margin": 0.03, "all methods": {"on_each_member's_sign": {"agree": 5, "disagree": 0}, "on_each_pair's_order": {"agree": 10, "disagree": 0}}, "RPBE against r²SCAN+rVV10": {"on_each_member's_sign": {"agree": 5, "disagree": 0}, "on_each_pair's_order": {"agree": 10, "disagree": 0}, "mean_difference": 0.058, "mean_absolute_difference_as_percent_of_the_mean_size": 8.9, "mean_absolute_difference_in_changes_between_members_as_percent_of_their_mean_size": 9.3}, "rev-vdW-DF2 against r²SCAN+rVV10": {"on_each_member's_sign": {"agree": 5, "disagree": 0}, "on_each_pair's_order": {"agree": 10, "disagree": 0}, "mean_difference": -0.098, "mean_absolute_difference_as_percent_of_the_mean_size": 15.0, "mean_absolute_difference_in_changes_between_members_as_percent_of_their_mean_size": 14.2}}}, {"quantity": "the energy to take off TiCl₃(g), in eV", "methods_and_checks": ["r²SCAN+rVV10. Each value is one local removal from the lowest structure that a search found, with ligands from within 5 Å. What stays behind was only relaxed, so a value is an upper bound, and can jump by several eV between members with the atom that was within reach and how well its hole heals. All the methods share those structures, so their agreement doesn't make such a jump a trend in etching. None has been checked against a measurement. RPBE and rev-vdW-DF2 are single points on the r²SCAN+rVV10 structures and lattice, and of those only rev-vdW-DF2 has dispersion. The cell keeps the untreated lattice, so a modified layer can be strained. Energies have no zero-point, thermal or spin–orbit terms, and none is a barrier."], "members": [{"member": "6.5 per nm², or 1/2 for each (1×1) cell of the unreconstructed face", "note": "Bonds cut: 3 Ti–O. It had 3 of its 3 ligands already.", "r²SCAN+rVV10": 2.59, "RPBE": 0.76, "rev-vdW-DF2": 2.61}, {"member": "12.9 per nm², or 1 for each (1×1) cell of the unreconstructed face", "note": "Bonds cut: 3 Ti–Cl. It had 3 of its 3 ligands already.", "r²SCAN+rVV10": 2.68, "RPBE": 1.37, "rev-vdW-DF2": 2.73}, {"member": "19.4 per nm², or 3/2 for each (1×1) cell of the unreconstructed face", "note": "Bonds cut: 1 Ti–O. It had 3 of its 3 ligands already.", "r²SCAN+rVV10": 3.77, "RPBE": 1.64, "rev-vdW-DF2": 3.69}], "agreement": {"margin": 0.03, "all methods": {"on_each_member's_sign": {"agree": 3, "disagree": 0}, "on_each_pair's_order": {"agree": 3, "disagree": 0}}, "RPBE against r²SCAN+rVV10": {"on_each_member's_sign": {"agree": 3, "disagree": 0}, "on_each_pair's_order": {"agree": 3, "disagree": 0}, "mean_difference": -1.76, "mean_absolute_difference_as_percent_of_the_mean_size": 58.3, "mean_absolute_difference_in_changes_between_members_as_percent_of_their_mean_size": 69.5}, "rev-vdW-DF2 against r²SCAN+rVV10": {"on_each_member's_sign": {"agree": 3, "disagree": 0}, "on_each_pair's_order": {"agree": 3, "disagree": 0}, "mean_difference": -0.00333, "mean_absolute_difference_as_percent_of_the_mean_size": 1.7, "mean_absolute_difference_in_changes_between_members_as_percent_of_their_mean_size": 11.0}}}, {"quantity": "the energy to take off TiCl₄(g), in eV", "methods_and_checks": ["r²SCAN+rVV10. Each value is one local removal from the lowest structure that a search found, with ligands from within 5 Å. What stays behind was only relaxed, so a value is an upper bound, and can jump by several eV between members with the atom that was within reach and how well its hole heals. All the methods share those structures, so their agreement doesn't make such a jump a trend in etching. None has been checked against a measurement. RPBE and rev-vdW-DF2 are single points on the r²SCAN+rVV10 structures and lattice, and of those only rev-vdW-DF2 has dispersion. The cell keeps the untreated lattice, so a modified layer can be strained. Energies have no zero-point, thermal or spin–orbit terms, and none is a barrier."], "members": [{"member": "6.5 per nm², or 1/2 for each (1×1) cell of the unreconstructed face", "note": "Bonds cut: 3 Ti–O and 3 Ti–Cl. It had 1 of its 4 ligands, and took 3 from other atoms.", "r²SCAN+rVV10": 1.34, "RPBE": -0.42, "rev-vdW-DF2": 1.11}, {"member": "9.7 per nm², or 3/4 for each (1×1) cell of the unreconstructed face", "note": "Bonds cut: 3 Ti–O and 8 Ti–Cl. It had 3 of its 4 ligands, and took 1 from other atoms.", "r²SCAN+rVV10": 6.51, "RPBE": 1.82, "rev-vdW-DF2": 5.6}, {"member": "12.9 per nm², or 1 for each (1×1) cell of the unreconstructed face", "note": "Bonds cut: 3 Ti–Cl. It had 4 of its 4 ligands already.", "r²SCAN+rVV10": 0.71, "RPBE": -0.83, "rev-vdW-DF2": 0.52}, {"member": "19.4 per nm², or 3/2 for each (1×1) cell of the unreconstructed face", "note": "Bonds cut: 1 Ti–O and 1 Ti–Cl. It had 3 of its 4 ligands, and took 1 from other atoms.", "r²SCAN+rVV10": 2.66, "RPBE": -0.06, "rev-vdW-DF2": 2.31}], "agreement": {"margin": 0.03, "all methods": {"on_each_member's_sign": {"agree": 1, "disagree": 3}, "on_each_pair's_order": {"agree": 6, "disagree": 0}}, "RPBE against r²SCAN+rVV10": {"on_each_member's_sign": {"agree": 1, "disagree": 3}, "on_each_pair's_order": {"agree": 6, "disagree": 0}, "mean_difference": -2.68, "mean_absolute_difference_as_percent_of_the_mean_size": 95.5, "mean_absolute_difference_in_changes_between_members_as_percent_of_their_mean_size": 55.6}, "rev-vdW-DF2 against r²SCAN+rVV10": {"on_each_member's_sign": {"agree": 4, "disagree": 0}, "on_each_pair's_order": {"agree": 6, "disagree": 0}, "mean_difference": -0.42, "mean_absolute_difference_as_percent_of_the_mean_size": 15.0, "mean_absolute_difference_in_changes_between_members_as_percent_of_their_mean_size": 12.2}}}]}